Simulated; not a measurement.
{"title": "Be dissolved in Ti₂AlN", "series": ["Be in conducting nitrides, between the sites", "Be in conducting nitrides, on a metal's site", "Be in conducting nitrides, on a non-metal's site", "Guests in Ti₂AlN, between the sites", "Guests in Ti₂AlN, on the Al site", "Guests in Ti₂AlN, on the N site", "Guests in Ti₂AlN, on the Ti site"], "method": "Plane-wave PAW DFT in our DFT code, in a neutral periodic cell of the ideal crystal, of fixed size, at 0 K, with no zero-point energy or spin–orbit coupling. The learned potential PET-OMat-S 1.0 proposed starting structures, and gives none of the values. r²SCAN relaxed them with quicker settings: a 2×2×2 k-mesh, a smearing of 0.2 eV, coarser grids, larger cores for a host's late metals, and plane waves that fade out around 390 eV. r²SCAN's energies are single points at those structures, on a 6×6×5 mesh (interpolated from a coarser one) with that cutoff at 510 eV and a search for lower electronic and magnetic states, and are extrapolated from a smearing of 0.1 eV to none. PBEsol, RPBE and optB86b-vdW gave single points on the coarse mesh, with spin only where r²SCAN has moments and with those structures stretched to each one's own lattice, and take r²SCAN's correction for the mesh.", "definitions": "A solution energy is that of putting one guest atom in the crystal, and is positive where that costs energy. The guest comes from hexagonal close-packed Be. A removed host atom joins its own pure element (hexagonal close-packed Ti; face-centred cubic Al; N₂ gas), so energies for different sites aren't for one equilibrium. A relaxation volume is by how much the defect would swell the crystal at a fixed shape (which the bulk modulus also assumes), from the cell's pressure. The strain energy is roughly what that swelling would take off the solution energy, and hasn't been taken off.", "known_errors": "These solution energies haven't been checked against measurements. In tests, a final mesh 1.6 times as dense moved 9 solution energies by 0.03 eV on average (0.9% of their size, and 0.06 eV at most). Cells of twice the size moved 15 solution energies by 0.05 eV on average (1.4% of their size, and 0.19 eV at most). VASP in our DFT code's place moved 9 solution energies by 0.01 eV on average (0.3% of their size, and 0.03 eV at most).", "host": {"name": "Ti₂AlN", "structure": "layered MAX phase", "space_group": "P6_3/mmc (194)", "r²SCAN lattice constants, Å": [2.977, 2.977, 13.621], "r²SCAN bulk modulus, GPa": 167, "supercell": "128 sites, at least 11.91 Å from their images", "formation energy, eV per atom": {"r²SCAN": -1.3, "PBEsol": -1.29, "RPBE": -1.07, "optB86b-vdW": -1.28}, "r²SCAN mean Bader charges, e": {"Ti": 1.36, "Al": -0.84, "N": -1.88}}, "sites": {"on the Ti site": {"solution energy, eV": {"against pure Ti": {"r²SCAN": 2.79, "PBEsol": 2.69, "RPBE": 2.53, "optB86b-vdW": 2.62}}, "agreement": "r²SCAN, PBEsol, RPBE and optB86b-vdW put it from 2.53 to 2.79 eV, a spread of 9% of r²SCAN's value.", "in r²SCAN": {"guest's nearest atoms' distances, Å": {"N": [1.82, 1.82, 1.83]}, "guest's moment, μB": 0.0, "relaxation volume, Å³": -3.6, "those distances in the perfect crystal, Å": {"N": [2.08, 2.08, 2.08]}, "guest's distance from the site, Å": 0.38, "largest move of a host atom, Å": 0.07, "strain energy of the fixed cell, eV": 0.0, "atoms around the guest (x y z from it, Å)": "N -1.44 -0.83 0.75; N 1.44 -0.83 0.75; N 0.00 1.67 0.75; Ti 0.00 -1.72 1.96; Ti 1.49 0.86 1.95; Ti -1.49 0.86 1.95; Ti -1.47 -2.55 -0.37; Ti -2.94 0.00 -0.37; Ti 1.48 -2.55 -0.37; Ti 2.95 0.00 -0.37; Ti -1.47 2.56 -0.37; Ti 1.48 2.56 -0.37; Al 0.00 -1.68 -2.61; Al 1.46 0.85 -2.61; Al -1.46 0.85 -2.61"}}, "on the Al site": {"solution energy, eV": {"against pure Al": {"r²SCAN": 1.29, "PBEsol": 1.25, "RPBE": 1.19, "optB86b-vdW": 1.24}}, "agreement": "r²SCAN, PBEsol, RPBE and optB86b-vdW put it from 1.19 to 1.29 eV, a spread of 8% of r²SCAN's value.", "in r²SCAN": {"guest's nearest atoms' distances, Å": {"Ti": [2.8, 2.8, 2.8, 2.8, 2.8, 2.8], "Al": [2.93, 2.93, 2.93, 2.93, 2.93, 2.93]}, "guest's Bader charge, e": -0.49, "guest's Bader volume, Å³": 14.7, "guest's moment, μB": 0.0, "relaxation volume, Å³": -3.0, "those distances in the perfect crystal, Å": {"Ti": [2.82, 2.82, 2.82, 2.82, 2.82, 2.82], "Al": [2.98, 2.98, 2.98, 2.98, 2.98, 2.98]}, "guest's distance from the site, Å": 0.0, "largest move of a host atom, Å": 0.05, "strain energy of the fixed cell, eV": 0.0, "atoms around the guest (x y z from it, Å)": "Ti -1.47 -0.85 2.23; Ti -1.47 -0.85 -2.23; Ti 0.00 1.70 -2.23; Ti 1.48 -0.85 -2.23; Ti 1.48 -0.85 2.23; Ti 0.00 1.70 2.23; Al -1.47 2.53 0.00; Al 1.47 2.53 0.00; Al -1.46 -2.54 0.00; Al -2.93 0.01 0.00; Al 1.46 -2.54 0.00; Al 2.93 0.01 0.00"}}, "on the N site": {"solution energy, eV": {"against pure N": {"r²SCAN": 5.79, "PBEsol": 5.82, "RPBE": 4.83, "optB86b-vdW": 5.71}}, "agreement": "r²SCAN, PBEsol, RPBE and optB86b-vdW put it from 4.83 to 5.82 eV, a spread of 17% of r²SCAN's value.", "in r²SCAN": {"guest's nearest atoms' distances, Å": {"Ti": [2.19, 2.19, 2.19, 2.19, 2.19, 2.19]}, "guest's Bader charge, e": -0.78, "guest's Bader volume, Å³": 10.8, "guest's moment, μB": 0.0, "relaxation volume, Å³": 10.3, "those distances in the perfect crystal, Å": {"Ti": [2.08, 2.08, 2.08, 2.08, 2.08, 2.08]}, "guest's distance from the site, Å": 0.0, "largest move of a host atom, Å": 0.12, "strain energy of the fixed cell, eV": 0.03, "atoms around the guest (x y z from it, Å)": "Ti -1.59 -0.92 1.20; Ti -1.59 0.92 -1.20; Ti 0.00 -1.83 -1.20; Ti 1.59 -0.92 1.20; Ti 0.00 1.83 1.20; Ti 1.59 0.92 -1.20; N -1.50 -2.60 0.00; N -3.01 0.00 0.00; N 1.51 -2.60 0.00; N -1.50 2.61 0.00; N 3.01 0.00 0.00; N 1.51 2.61 0.00"}}, "added, as an interstitial": {"solution energy, eV": {"r²SCAN": 1.03, "PBEsol": 1.17, "RPBE": 1.09, "optB86b-vdW": 1.08}, "agreement": "r²SCAN, PBEsol, RPBE and optB86b-vdW put it from 1.03 to 1.17 eV, a spread of 14% of r²SCAN's value.", "in r²SCAN": {"form": "The guest lies off the sites, 1.72 Å from the nearest.", "guest's nearest atoms' distances, Å": {"Al": [2.15, 2.15, 2.15], "Ti": [2.73, 2.73, 2.73, 2.74, 2.74, 2.74]}, "guest's moment, μB": 0.0, "relaxation volume, Å³": 4.1, "atoms around the guest (x y z from it, Å)": "Al 0.01 -2.15 0.00; Al -1.86 1.08 0.00; Al 1.86 1.07 0.00; Ti 1.47 -0.85 2.14; Ti 0.00 1.69 2.14; Ti -1.47 -0.85 2.15; Ti 0.00 1.69 -2.15; Ti 1.47 -0.85 -2.15; Ti -1.47 -0.85 -2.15; N 0.00 0.00 3.37; N 0.00 0.00 -3.38", "strain energy of the fixed cell, eV": 0.01}}}, "run_times": ["r²SCAN relaxation of the perfect supercell, in our DFT code (128 atoms): 70 s on 16 vCPUs (AMD EPYC).", "r²SCAN single points at the full cutoff, on the fine mesh with a search for lower electronic states, and on the coarse mesh, in our DFT code (128 atoms): 373 s on 32 vCPUs (AMD EPYC).", "single points in PBEsol, RPBE, optB86b-vdW, in our DFT code (128 atoms): 147 s on 8 vCPUs (AMD EPYC).", "relaxations of a reference crystal or molecule in each functional, in our DFT code, 10 runs (1 to 8 atoms): 6 to 39 s each on 8 vCPUs (AMD EPYC, Intel Xeon).", "a search for single sites' forms with the learned potential PET-OMat-S 1.0, which only proposes structures, 3 runs (128 atoms): 60 to 83 s each on 4 vCPUs (AMD EPYC).", "r²SCAN relaxations of one site, in our DFT code, 3 runs (128 atoms): 111 to 126 s each on 8 vCPUs (AMD EPYC 9755).", "r²SCAN single points at the full cutoff, on the fine mesh with a search for lower electronic states, and on the coarse mesh, in our DFT code, 7 runs (128 to 129 atoms): 39 to 78 s each on one H100.", "single points in PBEsol, RPBE, optB86b-vdW, in our DFT code, 4 runs (128 to 129 atoms): 14 to 48 s each on one H100.", "a search for forms and paths with the learned potential PET-OMat-S 1.0, which only proposes structures (129 atoms): 626 s on 8 vCPUs (Intel Xeon).", "a stretch of the search for the lowest path, which is many r²SCAN relaxations and elastic bands, in our DFT code (129 atoms): 505 s on one H100."]}